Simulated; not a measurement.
{"series": "W clusters on Si(100)-(2×1), with one OH and one H on each dimer, and every OH on the same side of the row", "what_changes": "the number of atoms", "about": "These values are gathered from the members' own records, and the series may have further members that aren't given here. A pair of members is compared in the methods that have both. The methods disagree on it if two put it in opposite orders, each by more than any stated margin, and it's otherwise too close to tell if one is within that margin. Signs are counted likewise. A percentage is null where the mean size is within the margin. Agreement between methods doesn't show that they're right.", "quantities": [{"quantity": "energy per atom over the bulk metal, in eV", "methods_and_checks": ["Slab DFT in our DFT code, on the lowest flat and heaped clusters that a search with learned potentials and DFT found. Each semilocal method relaxed those, and any hybrid's or VASP's values are single points. A positive binding is a gain. One that breaks or much stretches a bond of the slab counts as reacted, and is used only where no other was found, or where most clusters react. A cluster is heaped if an atom sits on top of others, or stands over 1.2 Å above one and clearly further from the slab, so an upright one counts. Any other is called flat, and can be tilted, puckered or even three-dimensional. Either may be a saddle. This method missed our own marks against measurements. In r²SCAN+rVV10, dimers' binding on metals had a median error of 47% (0.09 eV; always guessing the measured median gives 34%), too strong in 6 of 14, with the right sign in 10 of 11 changes over 0.1 eV. Lone atoms' binding, nearly all on metals, had a median error of 26% (0.53 eV; always guessing the measured median gives 15%), too strong in 21 of 26, with the right sign in 48 of 62 changes over 0.1 eV. Whether the flat cluster of six is the lower gave the observed wetting in 50 of 59 pairs, and wrongly said 'wets' in 9 and 'does not wet' in 0, while guessing that metals alone are wetted gets 50. No nitride, silica or passivated face was among these. The search can miss a form's lowest cluster, and the slab, its mesh or a sheet's cell can be too small. A search of twice the effort from another seed, on 25 random pairs whose surface mostly stays intact, ended over 0.1 eV lower for 8 of 129 structures and as much higher for 1 (by at most 1.2 eV, or 11% of that one's binding against free atoms). It found 6 forms that the first hadn't, and missed 3. With a denser mesh (and a metal one layer thicker) or a wider sheet, the binding per atom of 12 clusters of four against free atoms moved by at most 0.09 eV (2%). Heaped less flat moved by at most 0.11 eV (10% of its mean size), but for one case whose new search missed the lowest heap, by 2.0 eV."], "members": [{"member": "2 atoms", "note": "The cluster that the energies use lies wholly beneath the slab's top layer, so they say nothing of how the metal binds to this surface or wets it. The surface reacts, and a lower structure may well have been missed.", "r²SCAN+rVV10": 3.01, "PBEsol": 2.53, "rev-vdW-DF2": 2.91}, {"member": "3 atoms", "note": "The surface reacts, and a lower structure may well have been missed.", "r²SCAN+rVV10": 2.8, "PBEsol": 2.67, "rev-vdW-DF2": 2.69}], "agreement": {"margin": 0.04, "all methods": {"on_each_member's_sign": {"agree": 2, "disagree": 0}, "on_each_pair's_order": {"agree": 0, "disagree": 1}}, "PBEsol against r²SCAN+rVV10": {"on_each_member's_sign": {"agree": 2, "disagree": 0}, "on_each_pair's_order": {"agree": 0, "disagree": 1}, "mean_difference": -0.305, "mean_absolute_difference_as_percent_of_the_mean_size": 10.5, "mean_absolute_difference_in_changes_between_members_as_percent_of_their_mean_size": 166.7}, "rev-vdW-DF2 against r²SCAN+rVV10": {"on_each_member's_sign": {"agree": 2, "disagree": 0}, "on_each_pair's_order": {"agree": 1, "disagree": 0}, "mean_difference": -0.105, "mean_absolute_difference_as_percent_of_the_mean_size": 3.6, "mean_absolute_difference_in_changes_between_members_as_percent_of_their_mean_size": 4.8}}}]}